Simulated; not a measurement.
{"material": "Imma Zn₂SnO₄(101) [spinel (111)] on R-3 CaSnO₃(01-12)", "family": "junctions of semiconductors and insulators", "design": {"substrate": "CaSnO3 R-3", "film": "Zn2SnO4", "fit": 1}, "method": "One abrupt interface between two stoichiometric slabs in vacuum, at 0 K, with the film strained to the substrate. Indices are on the axes of each space group's standard setting. Each crystal was relaxed beforehand in r²SCAN+rVV10 in VASP. The learned potential PET-MAD ranked its faces and endings, and with D3 chose the arrangement, and but for magnetic metals and some other magnets set the film's thinning and inner displacements and each slab's far face, which DFT holds as they are. r²SCAN+rVV10 in our DFT code (PAW, 480 eV, dipole correction) relaxed up to 6 Å on each side of the interface, and the same atoms of each slab alone, for up to three pairs of endings. The values are those of the pair with the highest work of separation less the cost of its two cuts, which is the potential's less what the bare slabs gain in DFT. That pair's bare film is then compared, by its shape, with a table, made once beforehand, of the substrates that this library's calculations relaxed for the same cut of its face. Here the most like of them lies clearly above the lowest in a cell that tiles this one, of those with no more paired anions. So the film is also started from that lowest slab, strained to fit, and relaxed and run in the same way as the search's. It ends 0.15 J/m² lower, so the work of separation, the film's bare levels and the dipole are that film's. The field that carries the film's band edges to the interface in the joined cell is still fitted with the search's own film. Band edges are those of the unstrained bulk crystals in HSE06, plus any spin–orbit shift, lined up by the atoms' potentials in each slab's middle, and followed to the interface along any field there. The spin–orbit shifts of CaSnO₃ and Zn₂SnO₄ are from r²SCAN in VASP.", "check_against_measurements": {"summary": "The valence offsets were compared with published measurements on 103 pairs, whatever face was measured, and the conduction offsets on 40, many of them derived from measured gaps. They were 0.91 and 0.93 eV off (root mean square). Half of the valence offsets were within 0.38 eV, but 19 missed by over 1 eV, and the worst by 3.9 eV. Sorted afterwards, those with a face that is said to be made neutral by a partly filled plane, or with a warning of a field, did no better than predicting no change, and those with a gap of over 6 eV were about 1.2 eV off. The work and the dipole are unchecked. About a fifth of the library was added after this comparison: most of its magnets, ordered alloys and semimetals, every crystal of over 24 atoms, and those with Pr, Nd or a noble gas.", "properties": {"valence offset": {"bar": "missed, with a mean error in a change of 0.92 eV, against a bar of 0.35 and 1.76 for predicting no change", "least_change_taken_as_resolved": "0.95 eV"}, "conduction offset": {"bar": "missed, with a mean error in a change of 0.70 eV, against a bar of 0.35 and 1.42 for predicting no change", "least_change_taken_as_resolved": "0.95 eV"}}}, "known_limit": "Our DFT code often warns that a k-mesh, which is shifted off Γ, lacks the crystal's symmetry. For 107 bulk crystals with that warning, the HSE06 gaps were within 0.1 eV of VASP's. Its effect on the slabs is untested.", "warnings": ["Zn₂SnO₄ is a small ordered cell, which stands for a crystal whose mixed atoms are usually disordered. Its gap and band edges may differ from a random one's by a few tenths of an eV.", "Nothing tests how far the two crystals would react in time, or whether this interface could be grown. Other faces, endings or oxygen contents can give very different values."], "caution": "Some of these results are doubtful; see the notes after them.", "substrate": {"formula": "CaSnO3", "space_group": "R-3", "lattice_lengths_A": [5.504, 5.504, 15.254], "face": "(01-12)", "cells_in_the_ending": 1, "outer_planes_before_relaxing": "O₂, CaSn at 0.5 Å, O₂ at 1.3 Å, CaSnO at 2.2 Å", "on_the_relaxed_bare_face": "each element's outermost atom lies at a depth of 0.0 Å for O, 0.3 Å for Ca and 0.7 Å for Sn", "hse06_gap_eV": 4.8, "r2scan_rvv10_gap_without_spin_orbit_coupling_eV": 3.74, "spin_orbit_coupling_included": true, "bare_ionisation_energy_eV": 7.03, "bare_electron_affinity_eV": 2.23}, "film": {"formula": "Zn2SnO4", "space_group": "Imma", "lattice_lengths_A": [5.984, 6.236, 8.66], "face": "(101)", "cells_in_the_ending": 2, "outer_planes_before_relaxing": "Zn, Zn₂ at 0.7 Å, O₈ at 1.3 Å, Zn₂Sn₄ at 2.5 Å", "on_the_relaxed_bare_face": "each element's outermost atom lies at a depth of 0.0 Å for Zn, 0.4 Å for O and 1.5 Å for Sn", "note": "The lattice lengths are the unstrained crystal's, and the bare levels the strained film's.", "hse06_gap_eV": 2.82, "r2scan_rvv10_gap_without_spin_orbit_coupling_eV": 1.53, "spin_orbit_coupling_included": true, "bare_ionisation_energy_eV": 7.38, "bare_electron_affinity_eV": 4.57}, "fit": "2 cells of Zn₂SnO₄(101) on 2 of CaSnO₃(01-12), with [1-1-1] along [01-1-1], in 66.0 Å² and 240 atoms; the film is strained by +2.8% and −2.2% in the plane and −0.2% along its normal", "values": {"valence_offset_eV": 0.68, "conduction_offset_eV": -1.3, "work_of_separation_J_per_m2": 1.51, "shortest_distance_across_A": 1.93, "interface_dipole_eV": 1.03, "alignment": "straddling (type I), with the lower conduction edge in Zn₂SnO₄ and the higher valence edge in Zn₂SnO₄"}, "standard_errors": {}, "definitions": {"valence_offset_eV": "The film's valence edge less the substrate's.", "conduction_offset_eV": "The film's conduction edge less the substrate's.", "work_of_separation_J_per_m2": "The energy to part the interface into two relaxed slabs, with the film still strained.", "shortest_distance_across_A": "The shortest distance between an atom of the substrate and one of the film.", "interface_dipole_eV": "How far joining raises the film's levels against the substrate's, from where a common vacuum level puts them."}, "search": ["the learned potential PET-MAD, with D3's dispersion, relaxed 32 placings, and has a work of separation of 1.70 J/m² for this one, against its own bare slabs", "CaSnO₃ ends, before relaxing and in one cell of its face, in O₂, CaSn at 0.5 Å, O₂ at 1.3 Å, CaSnO at 2.2 Å", "Zn₂SnO₄(101) is made neutral by a partly filled outer plane, and ends, before relaxing and in 2 cells of its face, in Zn, Zn₂ at 0.7 Å, O₈ at 1.3 Å, Zn₂Sn₄ at 2.5 Å", "Zn₂SnO₄'s indices are on its ordered cell's axes, and its (101) is the (111) face of its parent spinel"], "other_endings": [], "bonding": "shortest distance across 1.93 Å (Zn–O, the film's atom first); contacts within 1.17 times their covalent radii and 0.7 Å of both atoms' shortest: Zn–O 6.1 per nm² at 1.93–2.11 Å, O–Sn 1.5 per nm² at 2.25 Å, O–Ca 7.6 per nm² at 2.35–2.74 Å", "structure": {"cell_A": [[0.0, 5.996, 0.0], [-11.007, 0.0, 0.0], [0.0, 0.0, 57.6]], "symbols": "O O Ca Sn O O Sn Ca O O O O Ca Sn O O Sn Ca O O O O Ca Sn O O Sn Ca O O O O Ca Sn O O Sn Ca O O O O Ca Sn O O Sn Ca O O O O Ca Sn O O Sn Ca O O O O Ca Sn O O Sn Ca O O O O Ca Sn O O Sn Ca O O O O Ca Sn O O Sn Ca O O O O Ca Sn O O Sn Ca O O Zn Zn Zn O O O O O O O O Zn Sn Sn Zn Sn Sn O O O O O O O O Zn Zn Zn Zn Zn Zn O O O O O O O O Zn Sn Sn Zn Sn Sn O O O O O O O O Zn Zn Zn Zn Zn Zn O O O O O O O O Zn Sn Sn Zn Sn Sn O O O O O O O O Zn Zn Zn Zn Zn Zn O O O O O O O O Zn Sn Sn Zn Sn Sn O O O O O O O O Zn Zn Zn Zn Zn Zn O O O O O O O O Zn Sn Sn Zn Sn Sn O O O O O O O O Zn Zn Zn", "substrate_atoms": 100, "positions_from_the_learned_potential_A": [[-4.89, 4.53, 6.92], [-3.82, 1.42, 7.2], [-2.9, 3.56, 7.2], [-10.96, 0.31, 7.57], [-1.16, 1.91, 8.0], [-1.7, 5.29, 8.26], [-2.78, 0.9, 8.96], [-5.54, 3.63, 9.07], [-4.55, 5.94, 9.38], [-3.4, 2.86, 9.51], [-2.07, 0.98, 10.89], [-0.96, 3.86, 11.17], [-5.52, 0.1, 11.38], [-2.75, 2.9, 11.45], [-3.88, 4.47, 12.15], [-4.38, 1.83, 12.33], [-5.5, 3.41, 13.01], [-2.75, 0.2, 13.15], [-1.79, 2.45, 13.3], [-0.67, 5.35, 13.56], [-4.84, 3.48, 14.96], [-3.71, 0.39, 15.21], [-2.75, 2.63, 15.37], [-0.0, 5.42, 15.51], [-1.12, 1.0, 16.19], [-1.63, 4.36, 16.37], [-2.75, 5.94, 17.05], [-5.5, 2.73, 17.19], [-4.54, 4.97, 17.35], [-3.42, 1.88, 17.61], [-2.09, 0.01, 19.0], [-0.96, 2.91, 19.26], [-5.5, 5.16, 19.41], [-2.75, 1.95, 19.55], [-3.88, 3.52, 20.23], [-4.38, 0.89, 20.41], [-5.49, 2.45, 21.1], [-2.73, 5.25, 21.22], [-1.82, 1.5, 21.4], [-0.69, 4.4, 21.7], [-4.77, 2.44, 23.0], [-3.47, 5.27, 23.32], [-2.69, 1.63, 23.61], [-0.01, 4.39, 23.67], [-0.99, 5.99, 24.56], [-1.52, 3.35, 24.69], [-2.63, 4.95, 25.33], [-5.77, 1.88, 25.67], [-4.41, 3.86, 25.41], [-3.57, 0.75, 25.59], [-10.39, 4.53, 6.92], [-9.32, 1.42, 7.2], [-8.4, 3.56, 7.2], [-5.46, 0.31, 7.57], [-6.67, 1.91, 8.0], [-7.2, 5.29, 8.26], [-8.28, 0.9, 8.96], [-0.04, 3.63, 9.07], [-10.05, 5.94, 9.38], [-8.9, 2.86, 9.51], [-7.58, 0.98, 10.89], [-6.46, 3.86, 11.17], [-0.02, 0.1, 11.38], [-8.26, 2.9, 11.45], [-9.38, 4.47, 12.15], [-9.88, 1.83, 12.33], [-11.01, 3.41, 13.01], [-8.26, 0.2, 13.15], [-7.29, 2.45, 13.3], [-6.17, 5.35, 13.56], [-10.34, 3.48, 14.96], [-9.22, 0.39, 15.21], [-8.26, 2.63, 15.37], [-5.5, 5.42, 15.51], [-6.63, 1.0, 16.19], [-7.13, 4.36, 16.37], [-8.26, 5.94, 17.05], [-11.01, 2.73, 17.19], [-10.05, 4.97, 17.35], [-8.92, 1.88, 17.61], [-7.59, 0.01, 19.0], [-6.47, 2.91, 19.26], [-11.01, 5.16, 19.41], [-8.26, 1.95, 19.55], [-9.38, 3.52, 20.23], [-9.88, 0.89, 20.41], [-0.03, 2.47, 21.1], [-8.21, 5.25, 21.14], [-7.29, 1.5, 21.39], [-6.12, 4.42, 21.68], [-10.45, 2.49, 23.05], [-9.21, 5.32, 23.09], [-8.38, 1.88, 23.4], [-5.27, 4.37, 23.55], [-6.25, 5.87, 24.68], [-7.02, 3.44, 24.39], [-8.18, 5.09, 24.81], [-10.86, 1.69, 25.84], [-9.73, 3.91, 25.35], [-8.73, 0.89, 25.38], [-9.06, 3.65, 50.68], [-0.13, 0.8, 49.86], [-5.52, 3.91, 49.89], [-1.94, 0.85, 49.67], [-10.12, 2.42, 49.79], [-7.44, 3.97, 49.81], [-4.6, 5.48, 49.69], [-9.96, 5.24, 49.81], [-4.53, 2.35, 49.67], [-1.74, 3.82, 49.6], [-7.32, 0.96, 49.54], [-8.13, 2.4, 48.33], [-8.22, 5.46, 48.53], [-0.03, 3.85, 48.52], [-2.82, 5.33, 48.78], [-2.75, 2.35, 48.61], [-5.47, 0.9, 48.6], [-9.17, 3.92, 47.48], [-3.72, 0.95, 47.4], [-0.94, 2.42, 47.37], [-6.47, 5.43, 47.38], [-9.03, 0.88, 47.32], [-0.83, 5.29, 47.37], [-3.45, 3.89, 47.38], [-6.37, 2.32, 47.34], [-10.92, 0.86, 46.73], [-5.31, 3.87, 46.77], [-7.21, 0.92, 46.07], [-1.82, 3.98, 46.13], [-9.18, 4.07, 45.39], [-3.68, 1.07, 45.39], [-0.08, 4.03, 44.79], [-8.15, 5.62, 44.77], [-5.59, 1.03, 44.79], [-2.64, 2.63, 44.77], [-8.12, 2.46, 44.78], [-2.61, 5.46, 44.78], [-10.88, 0.97, 44.77], [-5.37, 3.96, 44.77], [-6.35, 5.52, 43.63], [-6.35, 2.52, 43.63], [-9.11, 1.02, 43.63], [-0.85, 2.52, 43.63], [-0.85, 5.52, 43.63], [-3.6, 4.02, 43.63], [-7.34, 1.07, 42.48], [-1.83, 4.07, 42.48], [-10.09, 5.58, 42.48], [-4.59, 2.58, 42.48], [-7.12, 4.01, 42.46], [-10.06, 2.41, 42.48], [-1.62, 1.01, 42.46], [-4.56, 5.41, 42.48], [-9.03, 3.97, 41.87], [-3.52, 0.97, 41.87], [-5.46, 4.06, 41.17], [-10.97, 1.07, 41.17], [-7.4, 1.16, 40.47], [-1.9, 4.16, 40.47], [-9.31, 1.12, 39.88], [-6.37, 2.72, 39.86], [-3.81, 4.12, 39.88], [-0.86, 5.71, 39.86], [-6.34, 5.55, 39.86], [-0.83, 2.55, 39.86], [-9.1, 4.06, 39.86], [-3.59, 1.06, 39.86], [-4.57, 2.61, 38.71], [-4.58, 5.61, 38.71], [-7.33, 4.11, 38.71], [-10.08, 5.61, 38.71], [-10.08, 2.61, 38.71], [-1.82, 1.11, 38.71], [-5.56, 4.16, 37.57], [-0.05, 1.16, 37.57], [-8.31, 2.67, 37.56], [-2.81, 5.67, 37.56], [-5.34, 1.1, 37.54], [-8.28, 5.5, 37.57], [-10.85, 4.1, 37.54], [-2.78, 2.5, 37.57], [-7.25, 1.06, 36.95], [-1.75, 4.06, 36.95], [-3.68, 1.16, 36.26], [-9.19, 4.15, 36.26], [-5.63, 4.25, 35.56], [-0.12, 1.25, 35.56], [-7.53, 4.21, 34.97], [-4.59, 5.81, 34.94], [-2.03, 1.21, 34.97], [-10.09, 2.81, 34.94], [-4.56, 2.64, 34.95], [-10.06, 5.64, 34.95], [-7.32, 1.15, 34.94], [-1.81, 4.15, 34.94], [-2.8, 5.7, 33.8], [-2.8, 2.7, 33.8], [-5.55, 1.2, 33.8], [-8.3, 2.7, 33.8], [-8.3, 5.7, 33.8], [-0.04, 4.2, 33.8], [-3.78, 1.25, 32.65], [-9.28, 4.25, 32.65], [-6.54, 5.76, 32.65], [-1.03, 2.76, 32.65], [-3.56, 4.19, 32.63], [-6.51, 2.59, 32.65], [-9.07, 1.19, 32.63], [-1.0, 5.59, 32.65], [-5.47, 4.15, 32.07], [-10.97, 1.15, 32.03], [-1.89, 4.3, 31.33], [-7.41, 1.28, 31.37], [-3.77, 1.37, 30.66], [-9.32, 4.33, 30.65], [-5.68, 1.38, 30.2], [-2.72, 2.93, 29.99], [-0.22, 4.31, 30.01], [-8.24, 5.86, 30.04], [-2.69, 5.76, 29.98], [-8.23, 2.75, 30.04], [-5.47, 4.28, 30.06], [-10.92, 1.18, 30.04], [-0.84, 2.72, 29.0], [-0.92, 5.8, 28.78], [-3.7, 4.3, 28.86], [-6.42, 5.85, 29.07], [-6.45, 2.83, 28.95], [-9.13, 1.24, 28.82], [-2.12, 4.58, 27.49], [-7.27, 1.34, 27.85], [-4.7, 2.8, 27.83], [-10.16, 5.83, 27.73], [-1.56, 1.4, 27.71], [-4.72, 5.8, 27.91], [-7.19, 4.28, 27.58], [-10.12, 2.66, 27.84], [-3.44, 1.31, 27.43], [-9.19, 4.2, 27.33], [-5.66, 4.91, 26.47]], "relaxed_positions_A": [[-4.89, 4.53, 6.92], [-3.82, 1.42, 7.2], [-2.9, 3.56, 7.2], [-10.96, 0.31, 7.57], [-1.16, 1.91, 8.0], [-1.7, 5.29, 8.26], [-2.78, 0.9, 8.96], [-5.54, 3.63, 9.07], [-4.55, 5.94, 9.38], [-3.4, 2.86, 9.51], [-2.07, 0.98, 10.89], [-0.96, 3.86, 11.17], [-5.52, 0.1, 11.38], [-2.75, 2.9, 11.45], [-3.88, 4.47, 12.15], [-4.38, 1.83, 12.33], [-5.5, 3.41, 13.01], [-2.75, 0.2, 13.15], [-1.79, 2.45, 13.3], [-0.67, 5.35, 13.56], [-4.84, 3.48, 14.96], [-3.71, 0.39, 15.21], [-2.75, 2.63, 15.37], [0.0, 5.42, 15.51], [-1.12, 1.0, 16.19], [-1.63, 4.36, 16.37], [-2.75, 5.94, 17.05], [-5.5, 2.73, 17.19], [-4.54, 4.97, 17.35], [-3.42, 1.88, 17.61], [-2.09, 0.01, 19.0], [-0.96, 2.91, 19.26], [-5.5, 5.16, 19.41], [-2.75, 1.95, 19.55], [-3.88, 3.52, 20.23], [-4.38, 0.89, 20.41], [-5.49, 2.45, 21.1], [-2.72, 5.25, 21.21], [-1.81, 1.5, 21.4], [-0.68, 4.4, 21.7], [-4.77, 2.45, 23.0], [-3.47, 5.26, 23.31], [-2.68, 1.63, 23.61], [-0.01, 4.39, 23.67], [-0.98, 5.98, 24.56], [-1.52, 3.35, 24.7], [-2.63, 4.95, 25.32], [-5.76, 1.89, 25.64], [-4.4, 3.86, 25.4], [-3.57, 0.75, 25.59], [-10.39, 4.53, 6.92], [-9.32, 1.42, 7.2], [-8.4, 3.56, 7.2], [-5.46, 0.31, 7.57], [-6.67, 1.91, 8.0], [-7.2, 5.29, 8.26], [-8.28, 0.9, 8.96], [-0.04, 3.63, 9.07], [-10.05, 5.94, 9.38], [-8.9, 2.86, 9.51], [-7.58, 0.98, 10.89], [-6.46, 3.86, 11.17], [-0.02, 0.1, 11.38], [-8.26, 2.9, 11.45], [-9.38, 4.47, 12.15], [-9.88, 1.83, 12.33], [-11.01, 3.41, 13.01], [-8.26, 0.2, 13.15], [-7.29, 2.45, 13.3], [-6.17, 5.35, 13.56], [-10.34, 3.48, 14.96], [-9.22, 0.39, 15.21], [-8.26, 2.63, 15.37], [-5.5, 5.42, 15.51], [-6.63, 1.0, 16.19], [-7.13, 4.36, 16.37], [-8.26, 5.94, 17.05], [-11.01, 2.73, 17.19], [-10.05, 4.97, 17.35], [-8.92, 1.88, 17.61], [-7.59, 0.01, 19.0], [-6.47, 2.91, 19.26], [-11.01, 5.16, 19.41], [-8.26, 1.95, 19.55], [-9.38, 3.52, 20.23], [-9.88, 0.89, 20.41], [-0.03, 2.47, 21.1], [-8.21, 5.25, 21.14], [-7.29, 1.51, 21.39], [-6.11, 4.43, 21.68], [-10.46, 2.48, 23.05], [-9.21, 5.3, 23.09], [-8.39, 1.88, 23.4], [-5.27, 4.37, 23.54], [-6.25, 5.87, 24.67], [-7.02, 3.44, 24.38], [-8.18, 5.09, 24.81], [-10.86, 1.69, 25.83], [-9.73, 3.92, 25.36], [-8.73, 0.88, 25.37], [-9.06, 3.64, 50.67], [-0.14, 0.79, 49.85], [-5.52, 3.9, 49.88], [-1.95, 0.84, 49.66], [-10.13, 2.41, 49.78], [-7.45, 3.96, 49.81], [-4.6, 5.47, 49.68], [-9.97, 5.23, 49.8], [-4.53, 2.34, 49.67], [-1.74, 3.81, 49.6], [-7.33, 0.95, 49.53], [-8.13, 2.39, 48.32], [-8.22, 5.45, 48.52], [-0.04, 3.84, 48.51], [-2.83, 5.32, 48.77], [-2.75, 2.34, 48.6], [-5.47, 0.89, 48.59], [-9.18, 3.91, 47.47], [-3.73, 0.94, 47.4], [-0.94, 2.41, 47.36], [-6.47, 5.42, 47.38], [-9.03, 0.87, 47.32], [-0.83, 5.28, 47.36], [-3.45, 3.88, 47.38], [-6.38, 2.31, 47.34], [-10.92, 0.85, 46.72], [-5.31, 3.86, 46.76], [-7.22, 0.91, 46.06], [-1.82, 3.97, 46.12], [-9.19, 4.06, 45.38], [-3.68, 1.06, 45.38], [-0.09, 4.02, 44.79], [-8.15, 5.61, 44.77], [-5.59, 1.02, 44.79], [-2.65, 2.62, 44.77], [-8.12, 2.45, 44.77], [-2.62, 5.45, 44.77], [-10.88, 0.96, 44.77], [-5.38, 3.96, 44.77], [-6.36, 5.51, 43.62], [-6.36, 2.51, 43.62], [-9.11, 1.01, 43.62], [-0.85, 2.51, 43.62], [-0.86, 5.51, 43.62], [-3.61, 4.01, 43.62], [-7.34, 1.06, 42.47], [-1.84, 4.06, 42.47], [-10.1, 5.57, 42.47], [-4.59, 2.57, 42.47], [-7.13, 4.0, 42.45], [-10.07, 2.4, 42.48], [-1.62, 1.0, 42.45], [-4.56, 5.4, 42.48], [-9.03, 3.96, 41.86], [-3.53, 0.96, 41.86], [-5.47, 4.05, 41.16], [-10.97, 1.06, 41.16], [-7.41, 1.15, 40.47], [-1.91, 4.15, 40.47], [-9.31, 1.11, 39.87], [-6.37, 2.71, 39.85], [-3.81, 4.11, 39.87], [-0.87, 5.7, 39.85], [-6.34, 5.54, 39.86], [-0.84, 2.54, 39.86], [-9.1, 4.05, 39.85], [-3.6, 1.05, 39.85], [-4.58, 2.6, 38.71], [-4.58, 5.6, 38.71], [-7.33, 4.1, 38.71], [-10.08, 5.6, 38.71], [-10.08, 2.6, 38.71], [-1.83, 1.1, 38.71], [-5.56, 4.15, 37.56], [-0.06, 1.15, 37.56], [-8.32, 2.66, 37.56], [-2.82, 5.66, 37.56], [-5.35, 1.09, 37.54], [-8.29, 5.49, 37.56], [-10.85, 4.09, 37.54], [-2.79, 2.49, 37.56], [-7.25, 1.05, 36.95], [-1.75, 4.05, 36.95], [-3.69, 1.15, 36.25], [-9.19, 4.14, 36.25], [-5.63, 4.24, 35.55], [-0.13, 1.24, 35.55], [-7.54, 4.2, 34.96], [-4.59, 5.8, 34.94], [-2.03, 1.2, 34.96], [-10.1, 2.8, 34.94], [-4.56, 2.63, 34.94], [-10.07, 5.63, 34.94], [-7.32, 1.14, 34.94], [-1.82, 4.14, 34.94], [-2.8, 5.69, 33.79], [-2.8, 2.69, 33.79], [-5.55, 1.19, 33.79], [-8.3, 2.69, 33.79], [-8.3, 5.69, 33.79], [-0.05, 4.19, 33.79], [-3.78, 1.24, 32.65], [-9.29, 4.24, 32.65], [-6.54, 5.75, 32.64], [-1.04, 2.75, 32.64], [-3.57, 4.18, 32.62], [-6.51, 2.58, 32.65], [-9.07, 1.18, 32.62], [-1.01, 5.58, 32.65], [-5.48, 4.14, 32.06], [-10.97, 1.14, 32.01], [-1.89, 4.29, 31.32], [-7.41, 1.27, 31.36], [-3.77, 1.35, 30.65], [-9.32, 4.32, 30.65], [-5.68, 1.38, 30.19], [-2.73, 2.92, 29.99], [-0.23, 4.31, 30.0], [-8.25, 5.85, 30.04], [-2.7, 5.75, 29.97], [-8.23, 2.74, 30.03], [-5.48, 4.27, 30.05], [-10.92, 1.17, 30.03], [-0.84, 2.73, 28.99], [-0.93, 5.8, 28.78], [-3.7, 4.3, 28.85], [-6.43, 5.84, 29.07], [-6.46, 2.82, 28.94], [-9.14, 1.23, 28.82], [-2.12, 4.57, 27.49], [-7.29, 1.33, 27.84], [-4.7, 2.8, 27.82], [-10.17, 5.83, 27.72], [-1.57, 1.39, 27.72], [-4.72, 5.79, 27.91], [-7.19, 4.27, 27.56], [-10.13, 2.65, 27.84], [-3.45, 1.31, 27.43], [-9.2, 4.2, 27.33], [-5.65, 4.92, 26.46]], "largest_force_eV_per_A": 0.049}, "notes_on_the_results": {"warnings": ["Zn₂SnO₄'s bare levels, and so the dipole, are those of its partly filled plane, and may be far from a real surface's. So may the line-up, where the crystals hardly bond.", "Alone, the slab of Zn₂SnO₄ has rearranged, moving an atom of Zn by 1.8 Å. Its bare levels are that slab's, and the work is measured against it.", "The joined cell is the search's own, and wasn't started again from the lower bare film, so it may not be the lowest. A lower one would have a higher work, and could have another line-up and dipole.", "The comparison with measurements had each search's own bare slabs and joined cell, so it doesn't test a work that is found this way."]}, "run_times": ["structure search with the learned potential PET-MAD and D3 (240 atoms): 804 s on 16 vCPUs (AMD EPYC).", "r²SCAN+rVV10 potentials and edges of a bulk crystal in our DFT code, 2 runs (10 to 14 atoms): 6 to 10 s each on 16 vCPUs (AMD EPYC).", "HSE06 band edges of a bulk crystal in our DFT code, 2 runs (10 to 14 atoms): 15 to 25 s each on 16 vCPUs (AMD EPYC, Intel Xeon).", "r²SCAN+rVV10 relaxation of a slab in our DFT code, 3 runs (100 to 240 atoms): 111 to 1,010 s each on 16 vCPUs (AMD EPYC).", "r²SCAN+rVV10 single point of a slab in our DFT code, 3 runs (100 to 240 atoms): 69 to 348 s each on 16 vCPUs (AMD EPYC).", "r²SCAN+rVV10 relaxation of the film that starts from the table's slab in our DFT code (140 atoms): 665 s on 16 vCPUs (Intel Xeon).", "r²SCAN+rVV10 single point of the film that starts from the table's slab in our DFT code (140 atoms): 257 s on 16 vCPUs (Intel Xeon).", "HSE06 band edges of CaSnO₃, at listed points and over the zone, in our DFT code (10 atoms): 15 s on 16 vCPUs (AMD EPYC).", "HSE06 band edges of Zn₂SnO₄, at listed points and over the zone, in our DFT code (14 atoms): 13 s on 16 vCPUs (Intel Xeon)."]}